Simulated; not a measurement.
{"material": "P-6m2 WC(11-20) on P6₃/mmc BaAgSb(0001)", "family": "metals on semiconductors and insulators", "design": {"substrate": "BaAgSb", "film": "WC", "fit": 1}, "method": "One abrupt interface between two stoichiometric slabs in vacuum, at 0 K, with the film strained to the substrate. Indices are on the axes of each space group's standard setting. Each crystal was relaxed beforehand in r²SCAN+rVV10 in VASP. The learned potential PET-MAD ranked its faces and endings, and with D3 chose the arrangement, and but for magnetic metals and some other magnets set the film's thinning and inner displacements and each slab's far face, which DFT holds as they are. r²SCAN+rVV10 in our DFT code (PAW, 480 eV, dipole correction) relaxed up to 6 Å on each side of the interface, and the same atoms of each slab alone, for up to three pairs of endings. The values are those of the pair with the highest work of separation less the cost of its two cuts, which is the potential's less what the bare slabs gain in DFT. Band edges are those of the unstrained bulk crystals in HSE06, plus any spin–orbit shift from r²SCAN in VASP, lined up by the atoms' potentials in each slab's middle, and followed to the interface along any field there.", "check_against_measurements": {"summary": "The barriers were compared with published measurements on 249 pairs, whatever face was measured and with a pair's two barriers related by its measured gap, and were 0.45 eV off for electrons and 0.53 for holes (root mean square), with the largest misses on wide gaps. Their differences between two substrates under one metal beat predicting none, though for electrons only narrowly without the gaps of over 5 eV, but those between two metals on one substrate didn't: they were 0.44 eV off against 0.38, though 70% of those measured at 0.2 eV or more had the right sign. The works were compared with those of 62 pairs, mostly from liquid drops on ceramics or glass and then raised by 28% (the median by which the solid metals' calculated surface energies exceed their liquids' measured surface tensions), and were 0.76 J/m² too high on average, most of all on nitrides, SiC and diamond, and their differences were worse than predicting none (1.04 against 0.54 J/m²). The dipole is unchecked. Where two metals' barriers were calculated to differ by 0.65 eV or more, the measured difference was typically a third of that, so a ranking of metals is the calculation's, and may not hold in real contacts. The 25 electron barriers that were calculated at 0.6 eV or less, with 1.5 eV or more for holes, were 0.5 eV too low on average. About a fifth of the library was added after this comparison: most of its magnets, ordered alloys and semimetals, every crystal of over 24 atoms, and those with Pr, Nd or a noble gas. Eleven electron barriers with those metals, seven of them Cr's, were then 0.77 eV off, or 0.43 without Cr on BN, which was 2.2 eV too low. Three more were stopped unfinished.", "properties": {"electron barrier": {"bar": "missed, with an error in a change of substrate of 0.63 eV, against a bar of 0.40 and 1.31 for predicting no change", "least_change_taken_as_resolved": "0.65 eV"}, "hole barrier": {"bar": "missed, with an error in a change of substrate of 0.80 eV, against a bar of 0.40 and 1.71 for predicting no change", "least_change_taken_as_resolved": "0.8 eV"}}, "failed": {"a barrier's change between two metals on one substrate": "an error of 0.44 eV, against a bar of 0.40 and 0.38 for predicting no change", "work of separation": "an error in a change of 1.04 J/m², against a bar of 0.45 and 0.54 for predicting no change"}}, "known_limit": "Against measurements of liquid metals on crystals with a gap, this method's works of separation did worse than predicting no change. They are those of ideal, clean faces, and can be many times the measured ones, above all on diamond, SiC and nitrides.", "warnings": ["Nothing tests how far the two crystals would react in time, or whether this interface could be grown. Other faces, endings or oxygen contents can give very different values."], "caution": "Some of these results are doubtful; see the notes after them.", "substrate": {"formula": "BaAgSb", "space_group": "P6_3/mmc", "lattice_lengths_A": [4.844, 4.844, 9.208], "face": "(0001)", "cells_in_the_ending": 2, "outer_planes_before_relaxing": "Ba, Ag₂Sb₂ at 2.3 Å", "on_the_relaxed_bare_face": "each element's outermost atom lies at a depth of 0.0 Å for Ba, 1.7 Å for Sb and 1.8 Å for Ag", "hse06_gap_eV": 0.35, "r2scan_rvv10_gap_without_spin_orbit_coupling_eV": 0.26, "spin_orbit_coupling_included": true, "bare_ionisation_energy_eV": 1.09, "bare_electron_affinity_eV": 0.74}, "film": {"formula": "WC", "space_group": "P-6m2", "lattice_lengths_A": [2.905, 2.905, 2.833], "face": "(11-20)", "cells_in_the_ending": 1, "outer_planes_before_relaxing": "WC, WC at 1.5 Å, WC at 2.9 Å", "on_the_relaxed_bare_face": "each element's outermost atom lies at a depth of 0.0 Å for W and 0.0 Å for C", "note": "The lattice lengths are the unstrained crystal's, and the bare levels the strained film's.", "bare_work_function_eV": 4.68}, "fit": "3 cells of WC(11-20) on 2 of BaAgSb(0001), with [1-100] along [2-1-10], in 40.6 Å² and 78 atoms; the film is strained by −1.3% and −3.7% in the plane and +1.5% along its normal", "values": {"electron_barrier_eV": 0.78, "hole_barrier_eV": -0.43, "work_of_separation_J_per_m2": 1.04, "shortest_distance_across_A": 2.95, "interface_dipole_eV": 3.16}, "standard_errors": {"electron_barrier_eV": 0.43, "hole_barrier_eV": 0.43, "interface_dipole_eV": 0.43}, "definitions": {"electron_barrier_eV": "The substrate's conduction edge less the Fermi level.", "hole_barrier_eV": "The Fermi level less the substrate's valence edge.", "work_of_separation_J_per_m2": "The energy to part the interface into two relaxed slabs, with the film still strained.", "shortest_distance_across_A": "The shortest distance between an atom of the substrate and one of the film.", "interface_dipole_eV": "How far joining raises the film's levels against the substrate's, from where a common vacuum level puts them.", "standard_errors": "Rough allowances for tied endings, a field in a slab, charge in r²SCAN's bands or a semimetal's gap on the k-mesh. They aren't statistical, and leave out the method's own error."}, "search": ["the learned potential PET-MAD, with D3's dispersion, relaxed 32 placings, and has a work of separation of 1.12 J/m² for this one", "BaAgSb(0001) is made neutral by a partly filled outer plane, and ends, before relaxing and in 2 cells of its face, in Ba, Ag₂Sb₂ at 2.3 Å", "WC ends, before relaxing and in one cell of its face, in WC, WC at 1.5 Å, WC at 2.9 Å"], "other_endings": [], "bonding": "shortest distance across 2.95 Å (C–Ba, the film's atom first); contacts within 1.17 times their covalent radii and 0.7 Å of both atoms' shortest: C–Ba 4.9 per nm² at 2.95–3.00 Å, W–Ba 4.9 per nm² at 3.33–3.50 Å", "structure": {"cell_A": [[-2.422, 4.195, 0.0], [-7.266, -4.195, 0.0], [0.0, 0.0, 48.0]], "symbols": "Ba Ag Sb Ag Sb Ba Ba Ag Sb Ag Sb Ba Ba Ag Sb Ag Sb Ba Ba Ag Sb Ag Sb Ba Ba Ag Sb Ag Sb Ba W C W C W C W C W C W C W C W C W C W C W C W C W C W C W C W C W C W C W C W C W C W C W C W C", "substrate_atoms": 30, "positions_from_the_learned_potential_A": [[-0.12, -0.07, 6.52], [-2.47, 1.37, 8.59], [-2.41, -1.39, 8.54], [-4.78, -2.76, 8.34], [-7.26, -1.4, 8.3], [-7.24, -4.18, 10.76], [-4.87, -0.01, 10.71], [-4.84, 2.8, 13.05], [-2.42, 1.4, 13.05], [-7.27, -1.4, 13.05], [-4.84, -2.8, 13.05], [0.0, 0.0, 15.35], [-4.84, 0.0, 15.35], [-2.42, 1.4, 17.66], [-4.84, 2.8, 17.66], [-4.84, -2.8, 17.66], [-7.27, -1.4, 17.66], [0.0, 0.0, 19.96], [-4.84, 0.0, 19.96], [-4.84, 2.8, 22.26], [-2.42, 1.4, 22.26], [-7.27, -1.4, 22.26], [-4.84, -2.8, 22.26], [-2.44, 4.18, 24.66], [-4.83, 0.01, 24.61], [-2.38, 1.44, 26.98], [-2.42, -1.37, 26.88], [-4.88, -2.82, 26.85], [-7.26, -1.41, 26.77], [-4.96, 0.03, 28.98], [-7.52, -1.25, 41.48], [-0.74, 0.98, 41.41], [-6.34, -3.28, 40.11], [-1.89, 2.99, 40.09], [-7.55, -1.19, 38.61], [-0.68, 0.89, 38.61], [-6.34, -3.29, 37.14], [-1.89, 2.99, 37.14], [-7.55, -1.19, 35.65], [-0.68, 0.89, 35.65], [-6.34, -3.29, 34.18], [-1.9, 2.99, 34.19], [-7.56, -1.19, 32.68], [-0.68, 0.9, 32.68], [-6.3, -3.33, 31.28], [-1.95, 3.1, 31.39], [-2.68, 1.55, 41.48], [-3.16, -0.41, 41.41], [-1.5, -0.48, 40.11], [-4.32, 1.59, 40.09], [-2.71, 1.61, 38.61], [-3.11, -0.51, 38.61], [-1.5, -0.49, 37.14], [-4.32, 1.59, 37.14], [-2.71, 1.61, 35.65], [-3.1, -0.51, 35.66], [-1.5, -0.49, 34.18], [-4.31, 1.59, 34.19], [-2.71, 1.62, 32.68], [-3.1, -0.5, 32.71], [-1.48, -0.56, 31.29], [-4.35, 1.66, 31.36], [-5.1, 0.15, 41.48], [-5.58, -1.81, 41.41], [-3.92, -1.88, 40.11], [-6.74, 0.19, 40.09], [-5.13, 0.21, 38.61], [-5.53, -1.9, 38.61], [-3.92, -1.89, 37.14], [-6.74, 0.19, 37.14], [-5.13, 0.21, 35.66], [-5.53, -1.91, 35.66], [-3.92, -1.89, 34.2], [-6.74, 0.19, 34.19], [-5.13, 0.21, 32.69], [-5.54, -1.91, 32.71], [-3.88, -1.96, 31.37], [-6.78, 0.26, 31.36]], "relaxed_positions_A": [[-0.12, -0.07, 6.52], [-2.47, 1.37, 8.59], [-2.41, -1.39, 8.54], [-4.78, -2.76, 8.34], [-7.26, -1.4, 8.3], [-7.24, -4.18, 10.76], [-4.87, -0.01, 10.71], [-4.84, 2.8, 13.05], [-2.42, 1.4, 13.05], [-7.27, -1.4, 13.05], [-4.84, -2.8, 13.05], [0.0, 0.0, 15.35], [-4.84, 0.0, 15.35], [-2.42, 1.4, 17.66], [-4.84, 2.8, 17.66], [-4.84, -2.8, 17.66], [-7.27, -1.4, 17.66], [0.0, 0.0, 19.96], [-4.84, 0.0, 19.96], [-4.84, 2.8, 22.26], [-2.42, 1.4, 22.26], [-7.27, -1.4, 22.26], [-4.84, -2.8, 22.26], [-2.43, 4.2, 24.6], [-4.82, 0.04, 24.57], [-2.38, 1.48, 27.04], [-2.4, -1.32, 26.97], [-4.88, -2.78, 26.83], [-7.27, -1.39, 26.78], [-5.0, 0.06, 28.94], [-7.52, -1.27, 41.47], [-0.74, 0.96, 41.4], [-6.34, -3.31, 40.09], [-1.89, 2.96, 40.08], [-7.55, -1.21, 38.59], [-0.68, 0.87, 38.59], [-6.34, -3.31, 37.12], [-1.89, 2.96, 37.12], [-7.55, -1.22, 35.64], [-0.68, 0.87, 35.65], [-6.35, -3.31, 34.17], [-1.89, 2.96, 34.17], [-7.56, -1.21, 32.67], [-0.69, 0.88, 32.68], [-6.3, -3.34, 31.26], [-1.96, 3.08, 31.32], [-2.68, 1.52, 41.47], [-3.16, -0.44, 41.4], [-1.5, -0.51, 40.09], [-4.32, 1.57, 40.08], [-2.71, 1.58, 38.59], [-3.11, -0.53, 38.59], [-1.5, -0.52, 37.12], [-4.32, 1.56, 37.12], [-2.71, 1.58, 35.64], [-3.1, -0.53, 35.65], [-1.5, -0.51, 34.17], [-4.31, 1.57, 34.17], [-2.71, 1.59, 32.67], [-3.1, -0.52, 32.71], [-1.49, -0.56, 31.25], [-4.36, 1.65, 31.33], [-5.1, 0.12, 41.47], [-5.58, -1.84, 41.4], [-3.92, -1.91, 40.09], [-6.74, 0.17, 40.08], [-5.13, 0.19, 38.59], [-5.53, -1.93, 38.59], [-3.92, -1.91, 37.12], [-6.74, 0.17, 37.12], [-5.13, 0.18, 35.65], [-5.53, -1.93, 35.65], [-3.92, -1.91, 34.19], [-6.74, 0.16, 34.17], [-5.13, 0.18, 32.69], [-5.54, -1.93, 32.71], [-3.89, -1.96, 31.34], [-6.79, 0.25, 31.33]], "largest_force_eV_per_A": 0.063}, "notes_on_the_results": {"warnings": ["BaAgSb's bare levels, and so the dipole, are those of its partly filled plane, and may be far from a real surface's. So may the line-up, where the crystals hardly bond.", "The Fermi level has reached r²SCAN's own valence band, whose carriers hold it back, so the barriers are less sure. The edges are read just behind the relaxed atoms.", "A negative barrier's size isn't reliable, since the edges were corrected after the charge had settled, and the k-mesh misses the band's extremum. It means that there is little or no barrier, and that the other is about the gap."]}, "run_times": ["structure search with the learned potential PET-MAD and D3 (78 atoms): 141 s on 16 vCPUs (AMD EPYC).", "r²SCAN+rVV10 potentials and edges of a bulk crystal in our DFT code (6 atoms): 6 s on 16 vCPUs (AMD EPYC).", "HSE06 band edges of a bulk crystal in our DFT code (6 atoms): 11 s on 16 vCPUs (AMD EPYC).", "r²SCAN+rVV10 relaxation of a slab in our DFT code, 3 runs (30 to 78 atoms): 49 to 161 s each on 16 vCPUs (AMD EPYC, Intel Xeon).", "r²SCAN+rVV10 single point of a slab in our DFT code, 3 runs (30 to 78 atoms): 41 to 200 s each on 16 vCPUs (Intel Xeon)."]}